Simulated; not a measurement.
{"formula": "Hf2PtGe2", "space_group": "C2/m", "property": "orbital make-up of the electronic states", "method": {"name": "r²SCAN, with Löwdin's projections of the states", "program": "our DFT code", "known_error": "In our tests on 61 crystals, our DFT code and VASP agreed within 0.05 eV on a centre and 1 point on a share nine times in ten, but another choice of orbitals often changes a share by 10 to 60% of itself, and typically moves a centre by 0.1 eV, or by 0.3 for an early metal's d and 0.7 for a metal's p."}, "notes": ["Our DFT code projects the states on free atoms' orbitals, made orthogonal by Löwdin's method, and our own script averages over energy, so counts and shares are approximate.", "A shell's centre is the mean energy of the middle 80% of its filled states, over all its element's atoms, and its marks are the means around their 10% and 90% points. Its count includes its share of the bonds, so a formally empty shell has one too.", "Energies are from the Fermi level, and states are counted down to −12 eV, or −17 for Hf 5d, Ge 4s and Ge 4p. A shell may have gaps between its marks, so its centre is a mean and needn't be a level. Weight in a distant band can pull a mark far out, and the centre too.", "Densities of states are of both spins, and are converged to about 5%, except beside narrow peaks and in dips. Those at the Fermi level are averaged over about 0.1 eV, so beside a steep edge they take in its tail.", "The rest of the states lies in shells that aren't named, such as most elements' outer s, or in no orbital, as between the atoms. Most metals' empty p shells aren't projected on, so their neighbours' counts and shares take in part of that weight.", "These states are calculated without spin–orbit coupling, which would split Hf 5d and Pt 5d."], "structure": {"cell": {"a": 9.999, "b": 4.048, "c": 9.825, "beta": 117.1}, "sites": [["Hf", "4i", 0.0091, 0, 0.1832], ["Hf", "4i", 0.1808, 0, 0.604], ["Pt", "4i", 0.2863, 0, 0.1682], ["Ge", "4i", 0.3602, 0, 0.9475], ["Ge", "4i", 0.455, 0, 0.6101]], "relaxed_in": "r²SCAN", "starting_structure": "a guess, made by putting other elements into a known structure and scaling its cell"}, "values": {"filled_shells": {"Hf 5d": {"electrons_per_atom": 3.1, "centre_eV": -2.83, "lower_mark_eV": -7.6, "upper_mark_eV": -0.6}, "Pt 5d": {"electrons_per_atom": 8.9, "centre_eV": -4.73, "lower_mark_eV": -6.5, "upper_mark_eV": -2.5}, "Ge 4s": {"electrons_per_atom": 1.3, "centre_eV": -9.93, "lower_mark_eV": -12.0, "upper_mark_eV": -4.5}, "Ge 4p": {"electrons_per_atom": 3.0, "centre_eV": -4.23, "lower_mark_eV": -7.6, "upper_mark_eV": -1.5}}, "states_at_the_fermi_level_per_eV_per_atom": 0.29, "mean_states_per_eV_per_atom_in_ranges_from_the_fermi_level": {"−1.5 to 0 eV": 0.43, "−0.3 to 0 eV": 0.23, "0 to 0.3 eV": 0.54, "0 to 1.5 eV": 0.44}, "shares_at_the_fermi_level_percent": {"Hf 5d": 69, "Ge 4p": 13, "Pt 5d": 10, "Ge 4s": 2, "the rest": 7}, "states_at_the_fermi_level_per_eV_per_atom_of_its_element": {"Hf 5d": 0.5, "Pt 5d": 0.14, "Ge 4s": 0.011, "Ge 4p": 0.094}}, "ground_state": {"method": "r²SCAN", "program": "our DFT code", "energy_above_hull_meV_per_atom": 114, "magnetic_order": "none"}, "notes_on_the_results": {"notes": ["Within 1.5 eV of the Fermi level the density of states, per eV and atom and averaged over about 0.1 eV, is highest (0.72) at −0.90 eV. Within 1.5 eV of the Fermi level it is lowest (0.23) at −0.15 eV."]}, "run_times": {"this_property": ["Our DFT code, r²SCAN single point with density of states (10 atoms, 10×10×10 k-mesh, 18×18×18 k-mesh for the density of states): 4.9 min on 16 vCPUs (Intel Xeon)."]}}